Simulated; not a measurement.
{"material": "Fm-3m Pt(111) on P2₁ Te₂O₅(001)", "family": "metals on semiconductors and insulators", "design": {"substrate": "Te2O5", "film": "Pt", "fit": 1}, "method": "One abrupt interface between two stoichiometric slabs in vacuum, at 0 K, with the film strained to the substrate. Indices are on the axes of each space group's standard setting. Each crystal was relaxed beforehand in r²SCAN+rVV10 in VASP. The learned potential PET-MAD ranked its faces and endings, and with D3 chose the arrangement, and but for magnetic metals and some other magnets set the film's thinning and inner displacements and each slab's far face, which DFT holds as they are. r²SCAN+rVV10 in our DFT code (PAW, 480 eV, dipole correction) relaxed up to 6 Å on each side of the interface, and the same atoms of each slab alone, for up to three pairs of endings. The values are those of the pair with the highest work of separation less the cost of its two cuts, which is the potential's less what the bare slabs gain in DFT. Band edges are those of the unstrained bulk crystals in HSE06, plus any spin–orbit shift from r²SCAN in VASP, lined up by the atoms' potentials in each slab's middle, and followed to the interface along any field there.", "check_against_measurements": {"summary": "The barriers were compared with published measurements on 249 pairs, whatever face was measured and with a pair's two barriers related by its measured gap, and were 0.45 eV off for electrons and 0.53 for holes (root mean square), with the largest misses on wide gaps. Their differences between two substrates under one metal beat predicting none, though for electrons only narrowly without the gaps of over 5 eV, but those between two metals on one substrate didn't: they were 0.44 eV off against 0.38, though 70% of those measured at 0.2 eV or more had the right sign. The works were compared with those of 62 pairs, mostly from liquid drops on ceramics or glass and then raised by 28% (the median by which the solid metals' calculated surface energies exceed their liquids' measured surface tensions), and were 0.76 J/m² too high on average, most of all on nitrides, SiC and diamond, and their differences were worse than predicting none (1.04 against 0.54 J/m²). The dipole is unchecked. Where two metals' barriers were calculated to differ by 0.65 eV or more, the measured difference was typically a third of that, so a ranking of metals is the calculation's, and may not hold in real contacts. The 25 electron barriers that were calculated at 0.6 eV or less, with 1.5 eV or more for holes, were 0.5 eV too low on average. About a fifth of the library was added after this comparison: most of its magnets, ordered alloys and semimetals, every crystal of over 24 atoms, and those with Pr, Nd or a noble gas. Eleven electron barriers with those metals, seven of them Cr's, were then 0.77 eV off, or 0.43 without Cr on BN, which was 2.2 eV too low. Three more were stopped unfinished.", "properties": {"electron barrier": {"bar": "missed, with an error in a change of substrate of 0.63 eV, against a bar of 0.40 and 1.31 for predicting no change", "least_change_taken_as_resolved": "0.65 eV"}, "hole barrier": {"bar": "missed, with an error in a change of substrate of 0.80 eV, against a bar of 0.40 and 1.71 for predicting no change", "least_change_taken_as_resolved": "0.8 eV"}}, "failed": {"a barrier's change between two metals on one substrate": "an error of 0.44 eV, against a bar of 0.40 and 0.38 for predicting no change", "work of separation": "an error in a change of 1.04 J/m², against a bar of 0.45 and 0.54 for predicting no change"}}, "known_limit": "Against measurements of liquid metals on crystals with a gap, this method's works of separation did worse than predicting no change. They are those of ideal, clean faces, and can be many times the measured ones, above all on diamond, SiC and nitrides.", "warnings": ["Nothing tests how far the two crystals would react in time, or whether this interface could be grown. Other faces, endings or oxygen contents can give very different values."], "caution": "Some of these results are doubtful; see the notes after them.", "substrate": {"formula": "Te2O5", "space_group": "P2_1", "lattice_lengths_A": [5.371, 4.681, 7.903], "face": "(001)", "cells_in_the_ending": 1, "outer_planes_before_relaxing": "O, Te at 0.8 Å, O₂ at 2.1 Å, O₂ at 3.0 Å (the cut goes through a plane of O₂, and leaves it partly filled, with O)", "on_the_relaxed_bare_face": "each element's outermost atom lies at a depth of 0.0 Å for O and 0.8 Å for Te", "hse06_gap_eV": 3.33, "r2scan_rvv10_gap_without_spin_orbit_coupling_eV": 2.56, "spin_orbit_coupling_included": true, "bare_ionisation_energy_eV": 8.28, "bare_electron_affinity_eV": 4.94}, "film": {"formula": "Pt", "space_group": "Fm-3m", "lattice_lengths_A": [3.935, 3.935, 3.935], "face": "(111)", "cells_in_the_ending": 1, "outer_planes_before_relaxing": "Pt, Pt at 2.3 Å", "note": "The lattice lengths are the unstrained crystal's, and the bare levels the strained film's.", "bare_work_function_eV": 5.76}, "fit": "4 cells of Pt(111) on 1 of Te₂O₅(001), with [1-21] along [010], in 25.1 Å² and 66 atoms; the film is strained by −2.9% and −3.5% in the plane and +4.4% along its normal", "values": {"electron_barrier_eV": 1.06, "hole_barrier_eV": 2.28, "work_of_separation_J_per_m2": 1.09, "shortest_distance_across_A": 2.06, "interface_dipole_eV": -0.23}, "standard_errors": {}, "definitions": {"electron_barrier_eV": "The substrate's conduction edge less the Fermi level.", "hole_barrier_eV": "The Fermi level less the substrate's valence edge.", "work_of_separation_J_per_m2": "The energy to part the interface into two relaxed slabs, with the film still strained.", "shortest_distance_across_A": "The shortest distance between an atom of the substrate and one of the film.", "interface_dipole_eV": "How far joining raises the film's levels against the substrate's, from where a common vacuum level puts them."}, "search": ["the learned potential PET-MAD, with D3's dispersion, relaxed 32 placings, and has a work of separation of 1.19 J/m² for this one", "Te₂O₅ ends, before relaxing and in one cell of its face, in O, Te at 0.8 Å, O₂ at 2.1 Å, O₂ at 3.0 Å (the cut goes through a plane of O₂, and leaves it partly filled, with O)"], "other_endings": [], "bonding": "shortest distance across 2.06 Å (Pt–O, the film's atom first); contacts within 1.17 times their covalent radii and 0.7 Å of both atoms' shortest: Pt–O 4.0 per nm² at 2.06 Å, Pt–Te 8.0 per nm² at 2.77–2.86 Å", "structure": {"cell_A": [[4.681, 0.0, 0.0], [0.0, 5.371, 0.0], [0.0, 0.0, 50.4]], "symbols": "O Te O O O O Te Te O O O O Te O O Te O O O O Te Te O O O O Te O O Te O O O O Te Te O O O O Te O Pt Pt Pt Pt Pt Pt Pt Pt Pt Pt Pt Pt Pt Pt Pt Pt Pt Pt Pt Pt Pt Pt Pt Pt", "substrate_atoms": 42, "positions_from_the_learned_potential_A": [[1.76, 0.84, 6.87], [0.27, 1.3, 7.76], [0.95, 2.68, 8.98], [0.42, 5.3, 9.14], [3.0, 1.24, 9.96], [3.07, 3.91, 9.99], [1.83, 2.62, 10.67], [4.15, 5.28, 10.82], [0.73, 3.98, 11.49], [0.68, 1.3, 11.51], [2.79, 2.54, 12.33], [3.33, 5.24, 12.51], [2.35, 1.25, 13.69], [3.99, 1.57, 14.53], [1.65, 2.97, 14.62], [0.01, 3.29, 15.46], [0.98, 4.67, 16.64], [0.44, 2.01, 16.82], [3.06, 3.3, 17.62], [3.05, 0.62, 17.66], [1.84, 4.66, 18.29], [4.18, 1.94, 18.48], [0.71, 0.62, 19.12], [0.72, 3.31, 19.15], [2.78, 4.59, 19.95], [3.33, 1.94, 20.14], [2.35, 3.32, 21.32], [3.99, 3.63, 22.15], [1.65, 5.04, 22.25], [0.01, 5.35, 23.09], [0.95, 1.36, 24.32], [0.45, 4.07, 24.46], [3.02, 5.34, 25.3], [3.04, 2.65, 25.31], [1.8, 1.33, 25.99], [4.17, 3.99, 26.12], [0.69, 2.68, 26.82], [0.67, 5.36, 26.86], [2.77, 1.34, 27.67], [3.24, 3.92, 27.8], [2.61, 5.32, 29.02], [4.4, 0.31, 29.57], [4.33, 5.18, 43.53], [0.43, 3.84, 41.13], [3.55, 1.16, 38.77], [4.62, 0.33, 36.38], [1.05, 4.99, 33.96], [4.55, 0.18, 31.58], [4.33, 2.5, 43.53], [0.43, 1.15, 41.13], [3.55, 3.84, 38.77], [4.62, 3.02, 36.4], [1.09, 2.3, 34.02], [4.55, 2.86, 31.61], [1.99, 1.15, 43.53], [2.77, 5.18, 41.13], [1.21, 2.5, 38.77], [2.28, 1.68, 36.38], [3.42, 0.95, 33.99], [2.2, 1.53, 31.52], [1.99, 3.84, 43.53], [2.77, 2.49, 41.13], [1.21, 5.18, 38.77], [2.28, 4.37, 36.38], [3.41, 3.63, 34.03], [2.21, 4.17, 31.57]], "relaxed_positions_A": [[1.76, 0.84, 6.87], [0.27, 1.3, 7.76], [0.95, 2.68, 8.98], [0.42, 5.3, 9.14], [3.0, 1.24, 9.96], [3.07, 3.91, 9.99], [1.83, 2.62, 10.67], [4.15, 5.28, 10.82], [0.73, 3.98, 11.49], [0.68, 1.3, 11.51], [2.79, 2.54, 12.33], [3.33, 5.24, 12.51], [2.35, 1.25, 13.69], [3.99, 1.57, 14.53], [1.65, 2.97, 14.62], [0.01, 3.29, 15.46], [0.98, 4.67, 16.64], [0.44, 2.01, 16.82], [3.06, 3.3, 17.62], [3.05, 0.62, 17.66], [1.84, 4.66, 18.29], [4.18, 1.94, 18.48], [0.71, 0.62, 19.12], [0.72, 3.31, 19.15], [2.78, 4.59, 19.95], [3.33, 1.94, 20.14], [2.35, 3.32, 21.32], [3.99, 3.63, 22.15], [1.65, 5.04, 22.25], [0.01, 5.35, 23.09], [0.95, 1.35, 24.3], [0.42, 4.06, 24.45], [3.05, 5.38, 25.28], [2.99, 2.7, 25.3], [1.8, 1.34, 25.97], [4.16, 4.0, 26.11], [0.64, 2.66, 26.78], [0.7, 5.34, 26.81], [2.75, 1.36, 27.64], [3.23, 3.98, 27.76], [2.67, 5.38, 29.04], [4.48, 0.3, 29.5], [4.29, 5.04, 43.45], [0.39, 3.7, 41.05], [3.51, 1.02, 38.69], [4.61, 0.25, 36.29], [1.08, 4.95, 33.89], [4.63, 0.17, 31.55], [4.29, 2.36, 43.45], [0.39, 1.01, 41.05], [3.51, 3.71, 38.69], [4.6, 2.94, 36.32], [1.1, 2.26, 33.94], [4.63, 2.84, 31.56], [1.95, 1.02, 43.45], [2.73, 5.04, 41.05], [1.17, 2.36, 38.69], [2.27, 1.6, 36.3], [3.43, 0.9, 33.92], [2.27, 1.51, 31.45], [1.95, 3.7, 43.45], [2.73, 2.36, 41.05], [1.17, 5.05, 38.69], [2.26, 4.28, 36.29], [3.43, 3.59, 33.95], [2.29, 4.15, 31.49]], "largest_force_eV_per_A": 0.092}, "notes_on_the_results": {"warnings": ["Te₂O₅'s bare levels, and so the dipole, are those of its partly filled plane, and may be far from a real surface's. So may the line-up, where the crystals hardly bond.", "The joined cell has rearranged, moving an atom of Pt in Pt by 2.1 Å, and another search could end elsewhere.", "Alone, the slab of Pt has rearranged, moving an atom of Pt by 1.5 Å. Its bare levels are that slab's, and the work is measured against it.", "In the joined cell, through much of the slab of Pt, some distances between neighbours have changed by about 0.5 Å beyond any strain, so it may no longer have the structure that is named."]}, "run_times": ["structure search with the learned potential PET-MAD and D3 (66 atoms): 197 s on 16 vCPUs (AMD EPYC).", "r²SCAN+rVV10 potentials and edges of a bulk crystal in our DFT code (14 atoms): 13 s on 16 vCPUs (AMD EPYC).", "HSE06 band edges of a bulk crystal in our DFT code (14 atoms): 17 s on 16 vCPUs (AMD EPYC).", "r²SCAN+rVV10 relaxation of a slab in our DFT code, 3 runs (24 to 66 atoms): 36 to 453 s each on 16 vCPUs (AMD EPYC, Intel Xeon).", "r²SCAN+rVV10 single point of a slab in our DFT code, 3 runs (24 to 66 atoms): 39 to 165 s each on 16 vCPUs (AMD EPYC)."]}